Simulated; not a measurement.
{"reaction": "MoF6 + HCOOH → Mo(HCOO)F5 + HF", "what": "Protolysis in the gas: the HCOO of HCOOH takes the place of F on Mo, and that leaves with its H.", "abbreviations": {"HCOO": "formate"}, "about": "One reaction of two uncharged molecules in the gas. The first is a precursor for atomic layer or chemical vapour deposition, a fragment of one or the product of its earlier exchanges, and the other a co-reactant, etchant, by-product or radical that it may meet. Such reactions run where doses overlap, and are only analogues of those on a surface. The reaction was listed by rule, so the same pair may react faster in another way, and its molecules may never have been made. Each is taken as a monomer, though some, such as BH3 and many of Al's, dimerise. Formulas show which atoms are joined, and no multiple bonds.", "method": {"program": "PySCF 2.15.1, in Gaussian basis sets with density fitting. Elements beyond Kr have scalar-relativistic core potentials, and lighter ones no relativity.", "search": "The learned potential OrbMol-v2 searched each molecule's shapes, conformers and spins. It sought the path from random guesses with the bonds half made, and by drawing the free molecules together, and followed each saddle down on both sides. Isomers of one complex are taken to interconvert freely.", "structures": "The lowest few forms of each molecule and the lowest path's saddles were relaxed in ωB97X-D3(BJ), in def2-TZVP with def2-SVP on C and H. So were that path's intermediates, and the reactants' complex and the deepest one where the potential binds them by over 34 kJ/mol, in one whole spin. That functional also gave the harmonic vibrations (by finite differences), the dipoles, the Mayer bond orders and the Hirshfeld charges, whose free atoms are spherical, spin-restricted Hartree–Fock ones. A structure that is marked as repeated is ωB97X-V's instead, as are its vibrations.", "energies": "Single points on those structures in def2-TZVPD, with no counterpoise correction. ωB97M-V is the main method, and each molecule has the spin that is lowest in it. Open shells are unrestricted, and so is a singlet saddle, pair's complex or molecule with a partly filled d shell, where ωB97X-D3(BJ) finds that lower. Those states were tested for stability only in that functional, from which the others start. The d⁰ molecules of Cr, Ru and Os were tested too, unless a doubt says otherwise, but are taken as open shells only where all four functionals prefer that by 8 kJ/mol or more, since exact exchange favours it. Other singlet molecules are restricted and untested. r²SCAN has no exact exchange, and usually puts barriers too low. Spin–orbit coupling is left out, but for the levels of free O, OH and halogen atoms, which are from separate first-order PBE0 runs in our DFT code.", "CCSD(T)": "On restricted Hartree–Fock orbitals with a frozen core, in def2-TZVPP, plus MP2's change on going to def2-QZVPP. It isn't extrapolated to a complete basis. Transition metals' outer s and p shells, and the d shells of Ga to Br and In to I, are correlated in these valence bases with no counterpoise correction, which overbinds their saddles and complexes (by up to 26 kJ/mol, or 39%, in a few tests in MP2).", "thermal_terms": "Ideal gases at 1 bar, of rigid rotors with unscaled harmonic vibrations, each in one conformer. The entropy of modes under about 100 cm⁻¹ is damped by Grimme's formula. All the methods share these terms.", "rates": "Transition-state theory from the free reactants over each saddle, with Eckart's tunnelling. That is in series with their meeting, as hard spheres 5 Å across, and with the products' parting, by detailed balance with such a meeting (or for a single product, with its falling apart at kT/h). They're forward rates, in the limit of high pressure, with any complex in a steady state. An error of 10 kJ/mol changes one eightfold at 300 °C. The shared entropies' error can be tenfold too, and isn't in the spread."}, "known_errors": ["Against measurements on small molecules, ωB97M-V missed three of our five marks. Its reaction enthalpies are off by 7 kJ/mol on average (8%) in 27 cases with no transition metal, which passed, and by 20 (24%) in 14 with one, which missed. Its 16 rates of abstraction are off threefold on average, which passed. Its 12 other rates are off twentyfold, and their changes between like cases by 106%, which missed. The worst are its only two of transition metals: Ti(NMe2)4 with NH3 is ten million times too slow, for no known reason, and Fe(CO)4 with H2, which changes spin, 20,000 times too fast. Its 20 activation energies are off by 7 kJ/mol (42%), which missed. In that order CCSD(T), which lacks that Ti case, is off by 6%, 16%, elevenfold, eightfold and 21%. Four more cases have no calculated rate. Nearly all the rates are of silanes and germanes, and none is of Mo, W, Ru, Rh or Ir, nor of an exchange between centres, a silylation, an addition to an oxo or a transfer of O.", "In 47 random cases with a rate, most of them small, a separate search from other random starts gave one over ten times higher in 1 (2%), by 300,000 times, and over ten times lower in 2.", "DFT refines only the potential's lowest saddle for a stage, unless that fails. "], "molecules": {"MoF6": {"spin": "singlet", "reacting_bonds": ["Mo–F 1.82 Å, order 0.97"], "charges_e": ["Mo +1.15"], "dipole_D": 0.0, "symmetry_number": 24}, "HCOOH": {"spin": "singlet", "reacting_bonds": ["H–O 0.97 Å, order 0.95"], "dipole_D": 1.52, "symmetry_number": 1}, "Mo(HCOO)F5": {"spin": "singlet", "reacting_bonds": ["Mo–O 1.84 Å, order 1.02; summed over that group's 2 donor atoms, 1.06"], "charges_e": ["Mo +1.12"], "dipole_D": 1.16, "symmetry_number": 1}, "HF": {"spin": "singlet", "reacting_bonds": ["H–F 0.93 Å, order 0.97"], "dipole_D": 1.9, "symmetry_number": 1}}, "reaction_enthalpy_at_298_K_kJ_mol": {"ωB97M-V": 42.0, "PW6B95-D3(BJ)": 34.8, "PBE0-D3(BJ)": 37.0, "r²SCAN-D4": 41.9, "CCSD(T)": 27.9, "range": "14.1 kJ/mol, 38% of their mean size", "signs": "agree"}, "of_which_zero_point_kJ_mol": -9.2, "reaction_entropy_at_298_K_J_mol_K": 2.3, "ωB97M-V_reaction_free_energy_at_1_bar_kJ_mol": {"100 °C": 41.6, "200 °C": 41.8, "300 °C": 41.9, "400 °C": 41.9}, "paths": [{"whole_spin": "singlet", "tries": 192, "path": "The lowest found. A lower one may exist.", "stages": [{"repeated": "So it was repeated in ωB97X-V, which gave any structure and vibrations here.", "saddle_between": "the reactants' complex and the products' complex, by descents in DFT", "imaginary_mode_cm-1": "80i", "enthalpy_over_the_free_reactants_at_298_K_kJ_mol": {"ωB97M-V": 42.5, "PW6B95-D3(BJ)": 38.9, "PBE0-D3(BJ)": 40.9, "r²SCAN-D4": 38.9, "CCSD(T)": 38.5, "range": "4.0 kJ/mol, 10% of their mean size", "signs": "agree"}, "of_which_zero_point_kJ_mol": 2.4, "entropy_at_298_K_J_mol_K": -156.7, "parting": ["Mo–F 2.85 Å, order 0.18", "H–O 1.64 Å, order 0.11"], "forming": ["Mo–O 1.91 Å, order 0.81; summed over that group's 2 donor atoms, 0.85", "H–F 0.96 Å, order 0.88"], "charge_on_the_first_reactants_atoms_e": -0.05, "structure_Å": "Mo 0.00 0.00 0.00; F -1.48 -0.92 -0.53; F -1.08 -1.87 1.86; F 0.06 0.38 -1.79; F 0.99 1.54 -0.04; F -1.21 0.93 0.95; F 0.92 -0.25 1.55; O 1.02 -1.54 -0.48; C 1.45 -2.67 0.08; H 2.33 -3.08 -0.44; O 0.94 -3.21 1.04; H -0.38 -2.51 1.72"}]}], "rates": {"°C": [100, 200, 300, 400], "log10_rate_constant_cm3_per_molecule_and_s": {"ωB97M-V": [-20.6, -19.2, -18.2, -17.5], "PW6B95-D3(BJ)": [-20.1, -18.8, -17.9, -17.2], "PBE0-D3(BJ)": [-20.4, -19.0, -18.1, -17.4], "r²SCAN-D4": [-20.1, -18.8, -17.9, -17.2], "CCSD(T)": [-20.0, -18.7, -17.8, -17.2], "range": [0.6, 0.5, 0.4, 0.3]}, "ωB97M-V_log10_chance_per_collision": [-11.1, -9.8, -8.8, -8.2], "ωB97M-V_limited_at_300_°C_by": "a saddle", "ωB97M-V_tunnelling_factor_at_the_highest_saddle": [1.0, 1.0, 1.0, 1.0]}, "run_times": ["search over shapes, conformers and spins, with the learned potential OrbMol-v2, 4 runs (2 to 10 atoms): 12 to 54 s each on 4 vCPUs (AMD EPYC).", "ωB97X-D3(BJ) relaxations and vibrations, and single points in four functionals, in PySCF, 3 runs (7 to 10 atoms): 222 to 1,524 s each on 8 vCPUs (AMD EPYC, Intel Xeon).", "ωB97X-D3(BJ) relaxations and vibrations, and single points in four functionals, in PySCF, 2 runs (2 to 5 atoms): 10 to 63 s each on 4 vCPUs (AMD EPYC).", "search for a reaction's path, with the learned potential OrbMol-v2, 2 runs (12 atoms): 301 to 631 s each on 16 vCPUs (AMD EPYC).", "ωB97X-D3(BJ) saddle search and vibrations, and single points in four functionals, in PySCF (12 atoms): 4,809 s on 16 vCPUs (AMD EPYC).", "ωB97X-V saddle search and vibrations, and single points in four functionals, in PySCF (12 atoms): 3,034 s on 32 vCPUs (AMD EPYC).", "CCSD(T) in a triple-zeta basis, and MP2 in that and a quadruple-zeta one, in PySCF (12 atoms): 4,237 s on 32 vCPUs (AMD EPYC).", "CCSD(T) in a triple-zeta basis, and MP2 in that and a quadruple-zeta one, in PySCF, 2 runs (7 to 10 atoms): 585 to 3,248 s each on 16 vCPUs (AMD EPYC).", "CCSD(T) in a triple-zeta basis, and MP2 in that and a quadruple-zeta one, in PySCF, 2 runs (2 to 5 atoms): 4 to 26 s each on 4 vCPUs (AMD EPYC)."]}